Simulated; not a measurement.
{"film": "amorphous Ga–Zn oxide (Ga:Zn = 1:5)", "defect": "an oxygen vacancy", "series": "Oxygen vacancies in amorphous Ga–Zn oxide (Ga:Zn = 1:5), from site to site", "method": "Plane-wave PAW DFT in our DFT code, at the one k-point (¼, ¼, ¼) and at the film's own fixed lattice. r²SCAN found the structures, with the middle of a smooth cutoff at 330 eV in the searches and then at 540 eV. HSE06, DD-PBE0 and HISS are single points at those structures, at 510 eV. DD-PBE0 has 1/ε∞ = 0.288 of exact exchange, by the film's calculated ε∞, and HISS is a double range-separated hybrid. An even number of electrons was relaxed without spin, and then tested for a lower magnetic state in r²SCAN, but in the hybrids only at saddles with a narrow gap. \"HSE06, relaxed\" is no single point, but has each structure converged again in HSE06. At each charge DFT relaxed starting structures about the site, and for a full shell that stayed there a learned potential proposed more. The lowest form at the site was taken, which needn't be the lowest in the cell. Where hops were searched, it then settled, step by step, into any lower minimum that it reaches with its electrons kept, either over less than 0.2 eV or, if that minimum is no hop away, by a way no higher than its lowest hop. Values are for the settled form unless they say otherwise. A vacancy lies at that O site of the perfect film which is left over when all O are matched to those by the least movement, so it can move while trapped electrons stay on some of the same metals. An ionised one often settles at another site, and its main level then includes that move. Annealing, which wasn't done, would let an ionised one find lower sites and the glass close up further about it, and so raise its levels. A hop moves an O or H by over 1.5 Å to another site, or changes what an H is bonded to. It keeps any trapped electrons at every minimum and saddle on its way, and in r²SCAN has a barrier back of at least 0.15 eV. Its barrier is r²SCAN's highest saddle over the start, with no zero-point energy or correction for images. Where it has several, those within 0.1 eV of that one were tested too, and some lower ones, as where its prefactor is large. Its rate adds the waiting time over any of them that lengthens the wait by a quarter or more in some method. An untested one may still be the slowest. A rate is along that one way, and counts no time in any minimum but the start. A hop's end may fall further. A single hop may be undone, so these aren't the activation energies of diffusion. Climbing-image nudged elastic bands (NEBs) ran towards the likeliest neighbouring minima. A saddle was sought at each hump, and any that converged was relaxed down both sides, until saddles, or NEBs with no hump, joined the two ends, or a few rounds had run. The lowest hops found are given, with each sort of end in turn. Rates are from harmonic transition-state theory with quantum modes and no thermal expansion, times Skodje and Truhlar's tunnelling factor for a parabolic barrier. A prefactor is one saddle's rate divided by exp(−barrier/kT), so it includes the zero-point energy, which the barrier leaves out. Every method's rate has r²SCAN's prefactor, in which any other mode within 15 cm⁻¹ of zero counts as 15. The modes are the whole cell's, at the lower cutoff. Structures and charges are r²SCAN's. In, Ga and Zn count as bonded to O within 2.65, 2.35 and 2.5 Å, and to H within 2.45, 2.2 and 2.25. A bond to O is broken or made if it passes that by 0.15 Å on both sides. Coordinates are in Å from the O, the vacant site, the H or the middle of two H.", "film's_making": "The film is modelled by 7 cubic, periodic and stoichiometric cells of 150 atoms, with no surface and no hydrogen of their own. A learned potential cooled each from a melt, at 30 K/ps from 1,900 to 700 K, at no pressure. Most compositions were cooled more slowly, but those like this one then tend to crystallise. 1 more of this film's cells was dropped for beginning to crystallise. r²SCAN relaxed the cells to zero pressure, though a cube keeps a shear stress of about 1 GPa, and aged them: it put a vacancy (neutral, and +2) or a proton at each O, or a hydride beside each metal atom, relaxed, undid that and relaxed again, and kept any form that was over 0.04 eV lower with no O–O or metal–metal bond. A wider search can still find lower ones. A sputtered or ALD film isn't made so, and its structure may differ.", "known_errors": "At 34 sites r²SCAN's search was repeated with twice the effort and another seed. Of their 50 lowest barriers, 37 stayed within 0.05 eV. The rest moved by a median of 24%, and three several-fold, mostly as the defect began in another form. At the full cutoff and with opposite finite differences, 12 hops' r²SCAN prefactors moved by 0.08 of a decade (root mean square; 20%), but the harmonic approximation itself wasn't tested. Converged again in cells eight times as large, in r²SCAN at the lower cutoff, 61 barriers moved by 0.10 eV (root mean square; 12% of their mean), and most where the defect rearranges the film widely. Nine more had saddles whose filled level lay over r²SCAN's conduction edge or within 0.3 eV of it, and at least four of those ionised. Even with their electrons kept at the defect, the nine fell by 25% on average (17% in HSE06 at those structures), and two by over 75%. At the same structures, 31 r²SCAN barriers differed in VASP by 0.05 eV (root mean square; 6%). Against the RPA at the same structures, 36 barriers of defects with H were on average 12% lower in r²SCAN, and 7 to 8% in HSE06 and DD-PBE0, while HISS's scattered by 12%. For 24 of bare vacancies, the root mean square difference was 5% in HSE06 and DD-PBE0, 10% in r²SCAN and 14% in HISS. ", "lab_check": "We found no measured barrier or rate that is known to be this defect's, so these values are unchecked. Models of films' anneals and transistors' drift that were built on like calculations have missed their tests against measurements.", "cell": {"atoms": "Ga12 Zn60 O78", "side_Å": 12.43, "film's_density_g/cm³": 5.27}, "site": "cell 1, site 130 (GaZn3), an O that was chosen at random, apart from its cell's others", "charges": [{"charge": "+2", "start": {"vacant_O_site_in_the_perfect_film": {"its_metals_(and_how_many_O_each_has)": "Zn at 1.91 Å (4 O), Zn at 1.95 Å (4 O), Zn at 2.00 Å (4 O), Ga at 2.08 Å (5 O)", "Bader_charge_e": -1.3, "electron's_potential_energy_over_the_mean_at_O_eV": 0.2}}, "search": "10 relaxations at neighbouring places, 22 NEBs and 23 saddles", "hops": [{"hop": "the vacancy moves", "saddles_on_the_way": 1, "film's_change": {"furthest_move": "O by 2.20 Å", "move_over_0.5_Å": "3 O, 1 Ga and 1 Zn", "bonds_broken": "1 Ga–O and 3 Zn–O", "bonds_made": "2 Ga–O and 3 Zn–O"}, "saddle": {"its_unstable_mode_moves_most": "O", "moving_O's_metals": "Zn at 1.92 Å (4 O), Zn at 1.96 Å (4 O), Ga at 1.98 Å (5 O)", "atoms_within_3.5_Å_of_the_moving_O_xyz": "O 0.00 0.00 0.00; Zn 1.23 -1.38 -0.49; Zn 0.17 1.62 1.09; Ga -1.90 -0.15 0.54; Ga 0.69 1.43 -1.87; O 0.81 -0.63 -2.48; O -1.73 1.67 1.27; O -2.25 -1.14 -1.03; O 1.22 2.49 -0.41; Zn -1.10 -1.04 -2.54; O -1.88 -1.46 1.88; O 1.76 1.63 2.13; Zn -0.27 -2.10 2.52; O 0.72 -3.21 -0.67; O -0.92 2.05 -2.52", "imaginary_wavenumber_cm⁻¹": 100}, "end": {"metals_about_the_emptied_site": "GaZn3"}, "end_over_the_start_eV": {"r²SCAN": -0.26, "HSE06": -0.21, "DD-PBE0": -0.2, "HISS": -0.11, "HSE06, relaxed": -0.21}, "barrier_eV": {"r²SCAN": 0.6, "HSE06": 0.68, "DD-PBE0": 0.72, "HISS": 0.88, "HSE06, relaxed": 0.68}, "barrier's_range_across_methods": {"eV": 0.28, "percent_of_their_mean": 39}, "zero-point_change_eV": -0.05, "rates": {"100 °C": {"prefactor_THz": 6.1, "log10_of_the_rate_per_second": {"r²SCAN": 4.7, "HSE06": 3.6, "DD-PBE0": 3.0, "HISS": 0.9, "HSE06, relaxed": 3.6}, "range_in_decades": 3.8}, "250 °C": {"prefactor_THz": 4.6, "log10_of_the_rate_per_second": {"r²SCAN": 6.9, "HSE06": 6.1, "DD-PBE0": 5.7, "HISS": 4.2, "HSE06, relaxed": 6.1}, "range_in_decades": 2.7}, "400 °C": {"prefactor_THz": 4.1, "log10_of_the_rate_per_second": {"r²SCAN": 8.1, "HSE06": 7.5, "DD-PBE0": 7.2, "HISS": 6.0, "HSE06, relaxed": 7.5}, "range_in_decades": 2.1}}}, {"hop": "the vacancy moves", "saddles_on_the_way": 2, "at_the_highest": "a rearrangement on the way", "film's_change": {"furthest_move": "O by 1.63 Å", "move_over_0.5_Å": "3 O and 1 Ga", "bonds_broken": "1 Ga–O and 3 Zn–O", "bonds_made": "1 Ga–O and 4 Zn–O"}, "saddle": {"its_unstable_mode_moves_most": "O", "moving_O's_metals": "Ga at 1.83 Å (4 O), Zn at 1.94 Å (4 O), Zn at 2.31 Å (4 O)", "atoms_within_3.5_Å_of_the_moving_O_xyz": "O 0.00 0.00 0.00; Ga -1.01 0.79 1.31; Zn 0.03 0.08 -1.94; Zn 2.26 -0.47 -0.19; Zn -1.16 -2.17 -0.86; O 1.94 0.11 -1.99; O -0.88 -0.46 2.67; O 2.02 -2.32 0.00; O -0.58 2.52 1.83; O -0.67 -1.76 -2.66; O -2.87 1.07 1.19; O -2.75 -1.80 0.20; Zn 1.25 2.77 1.47; Zn 0.78 -1.19 3.14", "imaginary_wavenumber_cm⁻¹": 86}, "end": {"metals_about_the_emptied_site": "GaZn3"}, "end_over_the_start_eV": {"r²SCAN": 0.74, "HSE06": 0.75, "DD-PBE0": 0.79, "HISS": 0.97, "HSE06, relaxed": 0.75}, "barrier_eV": {"r²SCAN": 0.91, "HSE06": 0.95, "DD-PBE0": 1.0, "HISS": 1.19, "HSE06, relaxed": 0.96}, "barrier's_range_across_methods": {"eV": 0.28, "percent_of_their_mean": 28}, "zero-point_change_eV": -0.08, "other_saddles_that_slow_it": [{"over_r²SCAN's_highest_eV": {"r²SCAN": -0.04, "HSE06": -0.04, "DD-PBE0": -0.05, "HISS": -0.1}, "imaginary_wavenumber_cm⁻¹": 126, "zero-point_change_eV": -0.06, "prefactor_THz": {"100 °C": 39.0, "250 °C": 31.0, "400 °C": 28.0}}], "rates": {"100 °C": {"prefactor_THz": 86.0, "log10_of_the_rate_per_second": {"r²SCAN": 1.4, "HSE06": 0.9, "DD-PBE0": 0.3, "HISS": -2.1, "HSE06, relaxed": 0.8}, "range_in_decades": 3.6}, "250 °C": {"prefactor_THz": 64.0, "log10_of_the_rate_per_second": {"r²SCAN": 4.8, "HSE06": 4.4, "DD-PBE0": 4.0, "HISS": 2.3, "HSE06, relaxed": 4.3}, "range_in_decades": 2.5}, "400 °C": {"prefactor_THz": 57.0, "log10_of_the_rate_per_second": {"r²SCAN": 6.6, "HSE06": 6.3, "DD-PBE0": 6.0, "HISS": 4.7, "HSE06, relaxed": 6.3}, "range_in_decades": 1.9}}, "notes": ["Its rates count the other saddle given too, while the barrier and the prefactor beside them are those of r²SCAN's highest alone. A height over it is from single points at both saddles, as the search left them, with spin tested only at a narrow gap. Relaxed HSE06 takes HSE06's."]}, {"hop": "the vacancy moves", "saddles_on_the_way": 2, "film's_change": {"furthest_move": "O by 2.56 Å", "move_over_0.5_Å": "7 O, 8 Zn and 1 Ga", "bonds_broken": "1 Ga–O and 8 Zn–O", "bonds_made": "1 Ga–O and 9 Zn–O"}, "saddle": {"its_unstable_mode_moves_most": "O", "moving_O's_metals": "Zn at 1.88 Å (4 O), Zn at 1.90 Å (4 O)", "atoms_within_3.5_Å_of_the_moving_O_xyz": "O 0.00 0.00 0.00; Zn 0.80 1.38 -0.98; Zn -1.46 -0.17 -1.21; Zn 1.31 -2.44 0.36; Zn 0.47 -0.76 2.72; O -1.65 -2.05 -1.42; O 0.21 -2.48 1.89; O -0.66 2.88 -1.08; Zn -2.56 -0.86 1.82; O 1.76 0.97 -2.60; O 2.35 -0.38 2.39; O -1.39 -0.02 3.08; O -1.51 0.38 -3.13", "imaginary_wavenumber_cm⁻¹": 94}, "end": {"metals_about_the_emptied_site": "Zn4"}, "end_over_the_start_eV": {"r²SCAN": -0.8, "HSE06": -0.73, "DD-PBE0": -0.7, "HISS": -0.56, "HSE06, relaxed": -0.73}, "barrier_eV": {"r²SCAN": 1.39, "HSE06": 1.49, "DD-PBE0": 1.56, "HISS": 1.8, "HSE06, relaxed": 1.5}, "barrier's_range_across_methods": {"eV": 0.42, "percent_of_their_mean": 27}, "zero-point_change_eV": -0.09, "rates": {"100 °C": {"prefactor_THz": 430.0, "log10_of_the_rate_per_second": {"r²SCAN": -4.1, "HSE06": -5.5, "DD-PBE0": -6.5, "HISS": -9.7, "HSE06, relaxed": -5.6}, "range_in_decades": 5.7}, "250 °C": {"prefactor_THz": 320.0, "log10_of_the_rate_per_second": {"r²SCAN": 1.1, "HSE06": 0.1, "DD-PBE0": -0.5, "HISS": -2.9, "HSE06, relaxed": 0.1}, "range_in_decades": 4.0}, "400 °C": {"prefactor_THz": 280.0, "log10_of_the_rate_per_second": {"r²SCAN": 4.1, "HSE06": 3.3, "DD-PBE0": 2.8, "HISS": 0.9, "HSE06, relaxed": 3.2}, "range_in_decades": 3.1}}}]}, {"charge": "0", "start": {"vacant_O_site_in_the_perfect_film": {"its_metals_(and_how_many_O_each_has)": "Zn at 1.91 Å (4 O), Zn at 1.95 Å (4 O), Zn at 2.00 Å (4 O), Ga at 2.08 Å (5 O)", "Bader_charge_e": -1.3, "electron's_potential_energy_over_the_mean_at_O_eV": 0.2}, "trapped_electrons": {"of_the_highest_filled_level": "Zn with 3 O has 16% (and gains 0.50 e), Zn with 3 O has 14% (and gains 0.39 e), Zn with 3 O has 12% (and gains 0.32 e)", "closest_of_those_metals": "Zn–Zn at 2.49 Å, against 3.23 in the perfect film"}}, "search": "11 relaxations at neighbouring places, 16 NEBs and 16 saddles", "ionising": "It can give electrons to the conduction band. In r²SCAN the lowest such way found has its top 0.96 eV over the start. That is only an upper bound, and has no rate, since the band lies well over its true edge at this k-point. That way is lower than any hop that was found at this charge, so in r²SCAN it would probably ionise first.", "hops": [{"hop": "the vacancy moves", "saddles_on_the_way": 1, "film's_change": {"furthest_move": "O by 3.01 Å", "move_over_0.5_Å": "2 O and 3 Zn", "bonds_broken": "1 Ga–O and 4 Zn–O", "bonds_made": "1 Ga–O and 5 Zn–O"}, "saddle": {"its_unstable_mode_moves_most": "O", "moving_O's_metals": "Zn at 1.90 Å (3 O), Zn at 2.13 Å (4 O), Ga at 2.14 Å (4 O), Zn at 2.19 Å (4 O)", "atoms_within_3.5_Å_of_the_moving_O_xyz": "O 0.00 0.00 0.00; Zn -1.64 0.70 -0.67; Zn -0.38 0.25 2.09; Ga 0.62 2.05 0.08; Zn 1.77 -0.28 -1.27; Zn -0.31 -1.90 -1.84; O -0.67 2.22 -1.42; O 2.29 1.56 -0.68; O 1.58 -2.21 -1.31; O -0.91 -1.63 2.49; Zn 0.95 -2.44 2.29; O 1.26 0.37 3.23", "imaginary_wavenumber_cm⁻¹": 240}, "end": {"trapped_electrons": {"of_the_highest_filled_level": "Ga with 3 O has 11% (and gains 0.70 e), Zn with 3 O has 8% (and gains 0.33 e), Zn with 3 O has 6% (and gains 0.22 e)", "closest_of_those_metals": "Ga–Zn at 2.44 Å, against 2.68 in the perfect film"}, "metals_about_the_emptied_site": "GaZn2"}, "end_over_the_start_eV": {"r²SCAN": 0.03, "HSE06": 0.03, "DD-PBE0": 0.06, "HISS": 0.16, "HSE06, relaxed": 0.03}, "barrier_eV": {"r²SCAN": 1.63, "HSE06": 1.88, "DD-PBE0": 2.08, "HISS": 2.52, "HSE06, relaxed": 1.89}, "barrier's_range_across_methods": {"eV": 0.89, "percent_of_their_mean": 44}, "zero-point_change_eV": -0.16, "rates": {"100 °C": {"prefactor_THz": 11000.0, "log10_of_the_rate_per_second": {"DD-PBE0": -12.1, "HISS": -18.0}, "range_in_decades": 6.0}, "250 °C": {"prefactor_THz": 5700.0, "log10_of_the_rate_per_second": {"DD-PBE0": -4.3, "HISS": -8.5}, "range_in_decades": 4.3}, "400 °C": {"prefactor_THz": 4300.0, "log10_of_the_rate_per_second": {"DD-PBE0": 0.1, "HISS": -3.2}, "range_in_decades": 3.3}}, "notes": ["At the saddle, in r²SCAN, HSE06 and relaxed HSE06, the highest filled level lies over the conduction edge or within 0.3 eV of it, so in a larger cell the band may take its electrons.", "Its prefactor is unusually large, as the modes are much softer at the saddle. The harmonic rate may be too high."]}]}], "note_on_the_runs": "A run of rough relaxations has up to four, with the time of all and the steps of the longest.", "run_times": ["rough r²SCAN relaxations of a search, in our DFT code, 6 runs (149 atoms): 251 to 458 s each on 4 vCPUs (AMD EPYC).", "rough r²SCAN bands, with their saddles and descents, in our DFT code, 38 runs (149 atoms): 140 to 3,145 s each on 4 vCPUs (AMD EPYC, Intel Xeon).", "r²SCAN saddle search and single point, in our DFT code, 5 runs (149 atoms): 150 to 427 s each on 8 vCPUs (AMD EPYC, Intel Xeon).", "single points in HSE06, DD-PBE0, HISS, with the search for lower states, in our DFT code, 8 runs (149 atoms): 40 to 118 s each on one H100.", "HSE06 saddle search and single point, in our DFT code, 4 runs (149 atoms): 23 to 26 s each on one H100.", "r²SCAN relaxation and single point, in our DFT code, 4 runs (149 atoms): 126 to 283 s each on 8 vCPUs (AMD EPYC, Intel Xeon).", "HSE06 relaxation and single point, in our DFT code, 4 runs (149 atoms): 20 to 27 s each on one H100.", "the whole cell's rough r²SCAN force constants, by finite differences, in our DFT code, 7 runs (149 atoms): 140 to 185 s each on one H100.", "single points in r²SCAN, HSE06, DD-PBE0, HISS, with the search for lower states, in our DFT code, 2 runs (149 atoms): 42 to 63 s each on one H100."]}